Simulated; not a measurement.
{"formula": "Zr6C3N2", "space_group": "C2/m", "property": "phonon spectrum", "method": {"name": "harmonic phonons by finite displacements in r²SCAN", "program": "The DFT code for the forces and phonopy 4.13 for the interpolation, with our own scripts for the force constants and sums", "known_error": "In our tests on crystals that r²SCAN makes metals without moments, the entropy at 298 K was typically 2% from the measured one and at worst 13% too low (13 crystals), the highest optical frequency at Γ, without any longitudinal shift, typically 4% and at worst 14% (14), and the zone's boundary wasn't tested."}, "notes": ["The force constants are from frozen waves at 6 distinct wavevectors, on a superlattice that is at least 11 Å across.", "The electrons are smeared by 0.15 eV, which weakens any anomaly that comes from the Fermi surface.", "The sums over the modes are given whether or not the crystal survives to each temperature, and leave out anharmonicity, thermal expansion and the electrons' part.", "The k-points can move a metal's low modes far: in our tests a denser mesh raised one by half in one metal, and made a large imaginary one real in another.", "An instability that the Fermi surface causes between the calculated wavevectors could be missed, as could a weak one to a uniform strain.", "The Debye temperature is that of a Debye spectrum with the same mean frequency, and can lie far from the usual one, which rests on the sound waves.", "The dispersion's lines are in the reciprocal axes of the conventional cell, and run from Γ up to the wave that doubles the primitive cell. A point with * is interpolated, which is least sure for the lowest branches, and can make a real mode imaginary.", "Wavevectors q are in the reciprocal axes of the conventional cell. After ≡ comes the shortest equivalent one."], "structure": {"cell": {"a": 5.738, "b": 9.908, "c": 5.7, "beta": 109.64}, "sites": [["Zr", "4i", 0.2384, 0, 0.7628], ["Zr", "8j", 0.24, 0.1748, 0.2466], ["C", "2a", 0, 0, 0], ["C", "4g", 0, 0.3325, 0], ["N", "4h", 0, 0.167, 0.5]], "relaxed_in": "r²SCAN", "starting_structure": "a guess, made by putting other elements into another crystal's structure, and relaxing or resizing it with learned potentials"}, "values": {"has_imaginary_modes": false, "highest_frequency_cm-1": 640, "optical_frequencies_at_gamma_cm-1": [177, 180, 193, 202, 202, 211, 212, 222, 222, 226, 249, 257, 265, 279, 291, 439, 445, 446, 448, 488, 491, 502, 513, 556, 561, 575, 592, 594, 596, 636], "frequencies_at_zone_boundary_cm-1": {"q = (0, 0, 1/2)": [107, 111, 151, 151, 173, 194, 195, 200, 210, 212, 215, 226, 235, 236, 247, 252, 266, 277, 429, 438, 441, 448, 483, 489, 495, 519, 527, 554, 580, 581, 593, 597, 630], "q = (1, 0, 0) ≡ (0, 1, 0)": [125, 132, 139, 150, 174, 180, 183, 191, 210, 213, 214, 223, 230, 232, 251, 255, 275, 292, 433, 436, 437, 438, 474, 475, 509, 536, 544, 555, 560, 575, 585, 597, 640], "q = (1/2, 1/2, 0)": [129, 134, 143, 151, 186, 190, 191, 198, 200, 203, 206, 216, 226, 236, 255, 258, 268, 270, 428, 433, 441, 442, 480, 490, 495, 513, 524, 553, 562, 575, 583, 596, 633], "q = (1/2, 1/2, 1/2)": [142, 148, 150, 166, 176, 179, 181, 188, 193, 208, 213, 214, 220, 238, 247, 256, 259, 287, 427, 428, 439, 439, 477, 479, 507, 524, 524, 544, 562, 571, 590, 593, 620], "q = (1, 0, 1/2) ≡ (0, 1, 1/2)": [150, 160, 164, 168, 172, 180, 184, 193, 198, 200, 206, 215, 222, 244, 251, 255, 259, 270, 426, 436, 438, 447, 481, 488, 491, 516, 532, 551, 565, 566, 569, 585, 636]}, "dispersion_cm-1": {"(ζ, 0, 0)": {"ζ = 0": [0, 0, 0, 177, 181, 193, 202, 203, 211, 212, 222, 222, 226, 249, 257, 265, 279, 291, 439, 445, 446, 448, 488, 491, 502, 513, 556, 561, 575, 592, 594, 596, 636], "ζ = 1/2*": [122, 124, 161, 169, 173, 184, 191, 191, 195, 204, 211, 218, 239, 240, 247, 254, 268, 269, 429, 430, 439, 444, 484, 484, 501, 513, 523, 554, 570, 575, 583, 587, 631], "ζ = 1": [125, 132, 139, 150, 174, 180, 183, 191, 210, 213, 214, 223, 230, 232, 251, 255, 275, 292, 433, 436, 437, 438, 474, 475, 509, 536, 544, 555, 560, 575, 585, 597, 640]}, "(0, ζ, 0)": {"ζ = 0": [0, 0, 0, 177, 181, 193, 202, 203, 211, 212, 222, 222, 226, 249, 257, 265, 279, 291, 439, 445, 446, 448, 488, 491, 502, 513, 556, 561, 575, 592, 594, 596, 636], "ζ = 1/2*": [71, 75, 116, 171, 178, 184, 194, 196, 201, 211, 215, 231, 236, 241, 254, 254, 282, 289, 434, 439, 443, 443, 478, 490, 505, 521, 547, 556, 563, 587, 598, 598, 638], "ζ = 1": [125, 132, 139, 150, 174, 180, 183, 191, 210, 213, 214, 223, 230, 232, 251, 255, 275, 292, 433, 436, 437, 438, 474, 475, 509, 536, 544, 555, 560, 575, 585, 597, 640]}, "(0, 0, ζ)": {"ζ = 0": [0, 0, 0, 177, 181, 193, 202, 203, 211, 212, 222, 222, 226, 249, 257, 265, 279, 291, 439, 445, 446, 448, 488, 491, 502, 513, 556, 561, 575, 592, 594, 596, 636], "ζ = 1/4*": [67, 70, 108, 168, 170, 196, 197, 199, 211, 211, 224, 225, 226, 245, 260, 262, 271, 278, 434, 441, 445, 447, 484, 493, 496, 517, 547, 556, 577, 586, 594, 596, 633], "ζ = 1/2": [107, 111, 151, 151, 173, 194, 195, 200, 210, 212, 215, 226, 235, 236, 247, 252, 266, 277, 429, 438, 441, 448, 483, 489, 495, 519, 527, 554, 580, 581, 593, 597, 630]}}, "density_of_states": {"bin_width_cm-1": 40, "percent_of_modes": [0, 1, 2, 6, 16, 15, 13, 1, 0, 0, 8, 6, 9, 8, 12, 3, 0]}, "mean_frequency_cm-1": 346, "mean_frequency_by_element_cm-1": {"Zr": 209, "C": 549, "N": 454}, "debye_temperature_of_the_mean_frequency_K": 664, "widest_gap_cm-1": 131, "branch_groups": [{"branches": 18, "range_cm-1": [0, 292], "kinetic_energy_percent": {"Zr": 98}}, {"branches": 4, "range_cm-1": [423, 450], "kinetic_energy_percent": {"N": 93}}, {"branches": 10, "range_cm-1": [471, 602], "kinetic_energy_percent": {"C": 77, "N": 22}}, {"branches": 1, "range_cm-1": [611, 640], "kinetic_energy_percent": {"C": 96}}], "zero_point_energy_meV_per_atom": 64.3, "vibrational_free_energy_meV_per_atom": {"50 K": 64, "100 K": 63, "200 K": 55, "298 K": 40, "600 K": -44, "1000 K": -211}, "vibrational_entropy_J_per_K_mol_atoms": {"50 K": 0.6, "100 K": 3.6, "200 K": 11.5, "298 K": 18.5, "600 K": 33.7, "1000 K": 45.9}, "isochoric_heat_capacity_J_per_K_mol_atoms": {"50 K": 1.9, "100 K": 7.5, "200 K": 15.4, "298 K": 19.4, "600 K": 23.3, "1000 K": 24.3}, "isochoric_specific_heat_at_298_K_J_per_g_K": 0.35, "mean_on_site_force_constant_N_per_m": {"Zr": 254, "C": 217, "N": 172}, "rms_displacement_along_one_axis_at_298_K_Å": {"Zr": 0.052, "C": 0.062, "N": 0.063}, "rms_displacement_along_one_axis_at_0_K_Å": {"Zr": 0.031, "C": 0.052, "N": 0.052}, "rms_displacement_by_axis_at_298_K_Å": {"Zr": {"a": 0.052, "b": 0.052, "c": 0.051}, "C": {"a": 0.061, "b": 0.061, "c": 0.063}, "N": {"a": 0.065, "b": 0.065, "c": 0.06}}}, "ground_state": {"method": "r²SCAN", "program": "dft", "energy_above_hull_meV_per_atom": 0, "magnetic_order": "none"}, "notes_on_the_results": {"notes": ["The zone's boundary is listed only where a wave doubles the cell. The softest mode there has 95% of its kinetic energy on Zr, and moves the atoms mostly along b."]}, "run_times": {"this_property": ["r²SCAN single point, 90 runs: from 19 s (11 atoms, 672 k-points) to 2.7 min (22 atoms, 336 k-points) on 16 vCPUs, summing to 1.9 h.", "phonopy, phonon spectrum and thermal properties from given force constants (11 atoms): 2 s on 4 vCPUs (AMD EPYC).", "phonopy, phonon density of states from given force constants (11 atoms): 2 s on 4 vCPUs (AMD EPYC).", "phonopy, phonon dispersion from given force constants (11 atoms): 2 s on 4 vCPUs (AMD EPYC).", "Together these used 31 vCPU-hours."]}}